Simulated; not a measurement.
{"property": "nucleation of a metal on a surface: a small cluster, flat against heaped", "metal": "Ru", "atoms": 5, "substrate": "bare θ-TaN(0001), ending in Ta", "series": ["Ru clusters on bare θ-TaN(0001), ending in Ta, by the number of atoms", "Clusters of 5 atoms on bare θ-TaN(0001), ending in Ta, by the metal", "Clusters of 5 Ru atoms, by the substrate"], "slab": "The slab was cut from the bulk crystal, with 7 atomic layers, and Ta outermost on both sides. The lowest 3 are held at the bulk's places. Its cell has 84 atoms. θ-TaN has the structure of WC, and isn't the usual hexagonal phase, ε. Barrier films are mostly cubic or amorphous.", "method": "Plane-wave PAW DFT, with a dipole correction, a 3×3 k-mesh and 0.15 eV of Gaussian smearing, from which the energies are extrapolated to none. PBEsol (cutoff 510 eV) chose the structures. r²SCAN+rVV10 (510 eV) and RPBE (510 eV) relaxed those again wherever they give a value, with no wider search. All are on r²SCAN+rVV10's lattice. In the DFT code each final energy had a search for lower electronic states with collinear spins, which doesn't try every magnetic order. There is no spin–orbit, zero-point or thermal term, and no vibrations were calculated. The free atom is in each method's lowest state, which needn't be the real atom's.", "search": "The learned potentials PET-MAD-S v1.6.0 and PET-OMat-S v1.0.0 (with D3) and a third one relaxed 490 random, grown and altered starts, and any that split or came within 4.3 Å of its periodic image was dropped. PBEsol at 450 eV on a 2×2 k-mesh shifted off Γ began to relax 19 of their low structures, and went on with 4, of which 2 had the full settings. A potential also chose some of the relaxations' steps, but every structure here ends on DFT's own forces (at most 0.06 eV/Å, or 0.08 in the other relaxed methods).", "definitions": "A cluster is heaped if an atom sits on top of others, or stands over 1.2 Å above one and clearly further from the slab, so an upright one counts. Any other is called flat, and can be tilted, puckered or even three-dimensional. Either may be a saddle. One under which a bond of the slab has parted counts apart, as reacted. Reactions, alloying and defects weren't searched for. But for their difference, the energies are of the lower of flat and heaped, and a positive binding is a gain.", "known_errors": "This method missed our own marks against measurements. In r²SCAN+rVV10, dimers' binding on metals had a median error of 47% (0.09 eV; always guessing the measured median gives 34%), too strong in 6 of 14, with the right sign in 10 of 11 changes over 0.1 eV. Lone atoms' binding, nearly all on metals, had a median error of 26% (0.53 eV; always guessing the measured median gives 15%), too strong in 21 of 26, with the right sign in 48 of 62 changes over 0.1 eV. Whether the flat cluster of six is the lower gave the observed wetting in 50 of 59 pairs, and wrongly said 'wets' in 9 and 'does not wet' in 0, while guessing that metals alone are wetted gets 50. No nitride, silica or passivated face was among these. A search of twice the effort from another seed, on 25 random pairs of this sort, ended over 0.1 eV lower for 8 of 129 structures and as much higher for 1 (by at most 1.2 eV, or 11% of that one's binding against free atoms). It found 6 forms that the first hadn't, and missed 3. With a denser mesh (and a metal one layer thicker) or a wider sheet, the binding per atom of 12 clusters of four against free atoms moved by at most 0.09 eV (2%). Heaped less flat moved by at most 0.11 eV (10% of its mean size), but for one case whose new search missed the lowest heap, by 2.0 eV.", "doubts": ["Some of these results are doubtful; see the notes after them."], "energies_eV": {"heaped less flat, for the whole cluster (positive if flat is lower)": {"PBEsol": 3.28, "r²SCAN+rVV10": 3.21, "RPBE": 2.99}, "binding per atom, against lone adatoms": {"PBEsol": -0.19, "r²SCAN+rVV10": -0.26, "RPBE": -0.37}, "binding of the last atom, against a lone adatom": {"PBEsol": -0.09, "r²SCAN+rVV10": -0.18, "RPBE": -0.42}, "energy per atom over the bulk metal": {"PBEsol": 0.05, "r²SCAN+rVV10": -0.05, "RPBE": -0.18}, "binding per atom, against free atoms": {"PBEsol": 7.72, "r²SCAN+rVV10": 6.72, "RPBE": 6.16}, "binding against two clusters, of 3 and 2 atoms": {"PBEsol": -0.14, "r²SCAN+rVV10": -0.25, "RPBE": -0.47}}, "agreement_on_the_sign": {"heaped less flat, for the whole cluster (positive if flat is lower)": "all 3 methods agree", "binding per atom, against lone adatoms": "all 3 methods agree"}, "structures_in_PBEsol": {"surface_cell_ang": [[10.15, 0.0], [-5.07, 8.79]], "flat": {"shape": "planar", "raised_atoms": 0, "distances_between_neighbours_ang": [2.7, 2.71, 2.76, 2.77, 2.8, 2.81, 2.83], "each_atom's_nearest_in_the_slab_ang": ["Ta 2.54, Ta 2.54, Ta 2.57", "Ta 2.48, Ta 2.49, Ta 2.60", "Ta 2.50, Ta 2.61, Ta 2.61", "Ta 2.54, Ta 2.54, Ta 2.58", "Ta 2.48, Ta 2.49, Ta 2.60"], "heights_over_the_clean_slab's_highest_atom_but_H_ang": [1.91, 1.9, 1.92, 1.91, 1.9], "largest_move_of_a_slab_atom_but_H_ang": 0.05, "bader_charge_e": -3.08, "atoms'_Hirshfeld_moments_muB": [0.0, 0.0, 0.0, 0.0, 0.0], "moment_of_the_cell_muB": 0.0, "work_function_eV": 4.15, "binding_within_the_cluster_lifted_off_and_frozen_eV": 13.66, "binding_of_that_frozen_cluster_to_the_slab_eV": 24.95, "distance_to_its_periodic_image_ang": 5.3, "atoms_from_its_middle_ang": ["Ru 1.42 1.41 0.00", "Ru -0.98 2.81 -0.01", "Ru -0.89 0.00 0.01", "Ru 1.42 -1.41 0.00", "Ru -0.97 -2.80 -0.01"], "nearest_slab_atoms_ang": ["Ta -1.91 1.47 -1.88", "Ta -1.91 -1.47 -1.88", "Ta 0.65 -2.93 -1.89", "Ta 0.65 2.93 -1.89", "Ta 0.65 0.00 -1.96", "Ta 3.18 1.46 -1.87", "Ta 3.18 -1.45 -1.87", "Ta -1.86 4.38 -1.87", "Ta -1.86 -4.38 -1.87", "N -1.05 2.94 -3.37", "N -1.05 -2.94 -3.37", "N 1.51 1.47 -3.39", "N 1.51 -1.47 -3.39"]}, "heaped": {"shape": "three-dimensional", "raised_atoms": 1, "distances_between_neighbours_ang": [2.32, 2.37, 2.41, 2.41, 2.9, 2.9], "each_atom's_nearest_in_the_slab_ang": ["Ta 2.40", "Ta 2.44, Ta 2.47, Ta 2.68", "Ta 2.47, Ta 2.59, Ta 2.60", "Ta 3.41", "Ta 2.43, Ta 2.46, Ta 2.72"], "heights_over_the_clean_slab's_highest_atom_but_H_ang": [2.05, 1.86, 1.94, 3.43, 1.86], "largest_move_of_a_slab_atom_but_H_ang": 0.1, "bader_charge_e": -2.77, "atoms'_Hirshfeld_moments_muB": [0.0, 0.0, 0.0, 0.0, 0.0], "moment_of_the_cell_muB": 0.0, "work_function_eV": 4.21, "binding_within_the_cluster_lifted_off_and_frozen_eV": 14.95, "binding_of_that_frozen_cluster_to_the_slab_eV": 20.38, "distance_to_its_periodic_image_ang": 5.8, "atoms_from_its_middle_ang": ["Ru -0.41 -0.70 -0.18", "Ru 2.27 0.37 -0.37", "Ru -1.59 -2.76 -0.29", "Ru 0.53 0.92 1.20", "Ru -0.80 2.17 -0.37"], "nearest_slab_atoms_ang": ["Ta 0.28 0.44 -2.17", "Ta 0.24 3.35 -2.21", "Ta 2.81 1.87 -2.21", "Ta -2.40 1.84 -2.21", "Ta 2.82 -1.17 -2.22", "Ta -2.31 -4.03 -2.28", "Ta -2.35 -1.13 -2.16", "Ta 0.22 -2.62 -2.15", "N -1.45 -2.55 -3.67"]}}, "lone_adatom": {"binding_against_the_free_atom_eV": {"PBEsol": 7.92, "r²SCAN+rVV10": 6.98, "RPBE": 6.53}, "in_PBEsol": {"each_atom's_nearest_in_the_slab_ang": ["Ta 2.48, Ta 2.48, Ta 2.48"], "heights_over_the_clean_slab's_highest_atom_but_H_ang": [1.83], "largest_move_of_a_slab_atom_but_H_ang": 0.03, "bader_charge_e": -0.79, "atoms'_Hirshfeld_moments_muB": [0.0], "moment_of_the_cell_muB": 0.0, "work_function_eV": 4.66}}, "free_atom's_unpaired_electrons": {"PBEsol": 4.0, "r²SCAN+rVV10": 4.0, "RPBE": 4.0}, "bulk_metal_cohesive_energy_eV": {"PBEsol": 7.77, "r²SCAN+rVV10": 6.67, "RPBE": 5.98}, "clean_slab_in_PBEsol": {"work_function_eV": 5.13}, "other_runs": "Those of the lone adatom, the clean slab and the other references are in this pair's record of two atoms, and each smaller cluster's in its own.", "notes_on_the_results": {"doubts": ["With 4 and 5 Ru a learned potential gave a lower structure that came too near its periodic image, such as an endless chain, so a larger cell may hold a lower and longer shape.", "The program questioned the state or energy of the lone adatom in r²SCAN+rVV10 (unconfirmed_state) and the clean slab in r²SCAN+rVV10 (lower_energy_magnetic_state, unconfirmed_state).", "The clean slab is magnetic in r²SCAN+rVV10, which may be an artefact, and the energies there include whatever of that magnetism the metal quenches."]}, "run_times": ["relaxations with a learned potential, and not DFT, 5 runs (89 atoms): 1 to 16 s each on one shared H100.", "search for a cluster's structures on the learned potential PET-MAD-S v1.6.0 (89 atoms): 586 s on 8 vCPUs (AMD EPYC).", "search for a cluster's structures on the learned potential PET-OMat-S v1.0.0 (89 atoms): 535 s on 8 vCPUs (AMD EPYC).", "PBEsol points of a first look at a cluster, in the DFT code, 9 runs (89 atoms): 171 to 351 s each on 8 vCPUs (AMD EPYC).", "PBEsol points of a first look at a cluster (first steps chosen on PET-OMat-S v1.0.0, corrected to them), in the DFT code, 5 runs (89 atoms): 205 to 314 s each on 8 vCPUs (AMD EPYC).", "PBEsol points of a first look at a cluster (first steps chosen on PET-MAD-S v1.6.0, corrected to them), in the DFT code, 5 runs (89 atoms): 227 to 355 s each on 8 vCPUs (AMD EPYC, Intel Xeon).", "PBEsol points that relax a cluster (first steps chosen on PET-MAD-S v1.6.0, corrected to them), in the DFT code, 2 runs (89 atoms): 106 to 788 s each on 8 vCPUs (AMD EPYC).", "PBEsol points that relax a cluster, with the search for lower states (first steps chosen on PET-OMat-S v1.0.0, corrected to them), in the DFT code (89 atoms): 539 s on 16 vCPUs (AMD EPYC).", "PBEsol points that relax a cluster, with the search for lower states, in the DFT code (89 atoms): 742 s on 16 vCPUs (AMD EPYC).", "r²SCAN+rVV10 points that relax a cluster, with the search for lower states (first steps chosen on PET-OMat-S v1.0.0, corrected to them), in the DFT code (89 atoms): 3,694 s on 16 vCPUs (AMD EPYC).", "RPBE points that relax a cluster, with the search for lower states (first steps chosen on PET-OMat-S v1.0.0, corrected to them), in the DFT code (89 atoms): 902 s on 16 vCPUs (AMD EPYC).", "PBEsol single points of a cluster lifted off its slab, with the search for lower states, in the DFT code, 2 runs (5 atoms): 49 to 130 s each on 8 vCPUs (AMD EPYC).", "r²SCAN+rVV10 points that relax a cluster, with the search for lower states, in the DFT code (89 atoms): 3,137 s on 16 vCPUs (AMD EPYC).", "RPBE points that relax a cluster, with the search for lower states, in the DFT code (89 atoms): 900 s on 16 vCPUs (AMD EPYC)."]}